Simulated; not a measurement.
{"formula": "Ra2La(CO3)3F", "space_group": "P2_1/m", "property": "Bader charges", "method": {"name": "r²SCAN, with Bader's analysis of the density", "program": "our DFT code", "known_error": "In our tests on over 100 crystals, our DFT code's and VASP's mean charges of an element differed by 0.01 e in the median, and by about 0.3 e at most, in perchlorates, where our DFT code's match a calculation with all the electrons."}, "notes": ["A Bader charge is not an oxidation state: in a salt it's usually smaller, and in an alloy it also counts how the atoms share the space.", "Our own script averages the atoms' charges, and gives any maximum of the density on a bond between two like atoms of a non-metal or metalloid to those atoms.", "The values leave out spin–orbit coupling.", "The remaining notes are on the crystal's structure and ground state.", "Nearly all the compounds of Ra from which the hull is built are copies of like elements' compounds, so a missing competing phase is likelier than usual.", "The gap in r²SCAN is typically 20 to 30% too narrow, by our tests."], "structure": {"cell": {"a": 6.758, "b": 5.17, "c": 13.434, "beta": 102.33}, "sites": [["Ra", "2e", 0.2154, 0.25, 0.4245], ["Ra", "2e", 0.2734, 0.25, 0.0839], ["La", "2e", 0.2285, 0.25, 0.739], ["C", "2e", 0.6698, 0.25, 0.3687], ["C", "2e", 0.7456, 0.25, 0.0756], ["C", "2e", 0.7898, 0.25, 0.773], ["O", "2e", 0.6151, 0.25, 0.7958], ["O", "2e", 0.8059, 0.25, 0.3138], ["O", "2e", 0.8605, 0.25, 0.0116], ["O", "4f", 0.1176, 0.5363, 0.2367], ["O", "4f", 0.3189, 0.5338, 0.8948], ["O", "4f", 0.3975, 0.5328, 0.6066], ["F", "2e", 0.987, 0.25, 0.576]], "relaxed_in": "r²SCAN", "starting_structure": "a guess, made by putting other elements into another crystal's structure, with its cell estimated from like compounds, by learned potentials and a fit to DFT's volumes"}, "values": {"mean_charges_e": {"Ra": 1.73, "La": 2.31, "C": 2.34, "O": -1.33, "F": -0.84}, "mean_basin_volumes_Å3": {"Ra": 27.0, "La": 17.8, "C": 3.3, "O": 14.7, "F": 15.1}}, "ground_state": {"method": "r²SCAN", "program": "our DFT code", "energy_above_hull_meV_per_atom": 1, "magnetic_order": "none"}, "run_times": {"this_property": ["Our DFT code, r²SCAN single point with Bader charges (32 atoms, 105 k-points): 39 s on 16 vCPUs (Intel Xeon)."]}}